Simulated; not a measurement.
{"series": "Single impacts of Ar on bare Si₀.₅Ge₀.₅(100), with buckled dimers (p(2×2)), along the normal, aimed at point 2 of an evenly scattered sequence", "what_changes": "the impact's energy", "about": "These values are gathered from the members' own records, and the series may have further members that aren't given here. A pair of members is compared in the methods that have both. The methods disagree on it if two put it in opposite orders, each by more than any stated margin, and it's otherwise too close to tell if one is within that margin. Signs are counted likewise. A percentage is null where the mean size is within the margin. Agreement between methods doesn't show that they're right.", "quantities": [{"quantity": "the share of its energy that the projectile takes away, in %", "methods_and_checks": ["Each value is from one trajectory of a neutral atom into a slab at rest, by Born–Oppenheimer dynamics in VASP in the functional that is named. It hasn't been checked against measurements. The periodic cells are small, which can change what leaves and the damage. Such cells were tested against much larger ones with Ar, on a learned potential. Where either cell lost an atom off its top, both lost as many in about 70%. The counts of broken bonds differed by 28% of their mean. Bonds are judged by distance."], "members": [{"member": "25 eV", "note": "In r²SCAN: The Ar is reflected, and keeps 1.84 eV (7.3% of its energy). Knocked out through the back: Ge. The impact reaches the slab's back, so the slab wasn't relaxed. Its own record lists a doubt.", "r²SCAN": 7.3}, {"member": "50 eV", "note": "In r²SCAN: The Ar hasn't left by the end, when it's 4.0 Å beneath the host's top, with 0.3 eV of kinetic energy. Knocked out through the back: Ge. The impact reaches the slab's back, so the slab wasn't relaxed. Its own record lists a doubt.", "r²SCAN": 0.0}]}, {"quantity": "the projectile's greatest depth beneath the host's highest atom, in Å", "methods_and_checks": ["Each value is from one trajectory of a neutral atom into a slab at rest, by Born–Oppenheimer dynamics in VASP in the functional that is named. It hasn't been checked against measurements."], "members": [{"member": "25 eV", "note": "Its own record lists a doubt.", "r²SCAN": 3.0}, {"member": "50 eV", "note": "Its own record lists a doubt.", "r²SCAN": 5.26}]}, {"quantity": "the greatest kinetic energy of any of the slab's atoms, in eV", "methods_and_checks": ["Each value is from one trajectory of a neutral atom into a slab at rest, by Born–Oppenheimer dynamics in VASP in the functional that is named. It hasn't been checked against measurements."], "members": [{"member": "25 eV", "note": "Its own record lists a doubt.", "r²SCAN": 10.62}, {"member": "50 eV", "note": "Its own record lists a doubt.", "r²SCAN": 30.04}]}, {"quantity": "the potential energy at the step with the greatest force on the projectile, in eV", "methods_and_checks": ["Single points in VASP on structures from one r²SCAN trajectory for each member, counted from the slab at rest and the projectile far away. All the methods share those structures, and what an impact leaves is partly chance, so their agreement doesn't make a jump between members a trend. No such energy has been checked against a measurement."], "members": [{"member": "25 eV", "note": "Its own record lists a doubt.", "r²SCAN": 17.54, "r²SCAN+rVV10": 17.31, "PBEsol": 16.3, "RPBE": 18.09, "HSE06": 17.7}, {"member": "50 eV", "note": "Its own record lists a doubt.", "r²SCAN": 32.65, "r²SCAN+rVV10": 32.42, "PBEsol": 31.08, "RPBE": 33.09}], "agreement": {"margin": 0.2, "all methods": {"on_each_member's_sign": {"agree": 2, "disagree": 0}, "on_each_pair's_order": {"agree": 1, "disagree": 0}}, "r²SCAN+rVV10 against r²SCAN": {"on_each_member's_sign": {"agree": 2, "disagree": 0}, "on_each_pair's_order": {"agree": 1, "disagree": 0}, "mean_difference": -0.23, "mean_absolute_difference_as_percent_of_the_mean_size": 0.9, "mean_absolute_difference_in_changes_between_members_as_percent_of_their_mean_size": 0.0}, "PBEsol against r²SCAN": {"on_each_member's_sign": {"agree": 2, "disagree": 0}, "on_each_pair's_order": {"agree": 1, "disagree": 0}, "mean_difference": -1.4, "mean_absolute_difference_as_percent_of_the_mean_size": 5.6, "mean_absolute_difference_in_changes_between_members_as_percent_of_their_mean_size": 2.2}, "RPBE against r²SCAN": {"on_each_member's_sign": {"agree": 2, "disagree": 0}, "on_each_pair's_order": {"agree": 1, "disagree": 0}, "mean_difference": 0.495, "mean_absolute_difference_as_percent_of_the_mean_size": 2.0, "mean_absolute_difference_in_changes_between_members_as_percent_of_their_mean_size": 0.7}}}]}